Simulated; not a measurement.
{"material": "Cmc2₁ Si₂N₂O(110) on R-3c RhF₃(01-12)", "family": "junctions of semiconductors and insulators", "design": {"substrate": "RhF3", "film": "Si2N2O", "fit": 1}, "method": "One abrupt interface between two stoichiometric slabs in vacuum, at 0 K, with the film strained to the substrate. Indices are on the axes of each space group's standard setting. Each crystal was relaxed beforehand in r²SCAN+rVV10 in VASP. The learned potential PET-MAD ranked its faces and endings, and with D3 chose the arrangement, and but for magnetic metals and some other magnets set the film's thinning and inner displacements and each slab's far face, which DFT holds as they are. r²SCAN+rVV10 in our DFT code (PAW, 480 eV, dipole correction) relaxed up to 6 Å on each side of the interface, and the same atoms of each slab alone, for up to three pairs of endings. The values are those of the pair with the highest work of separation less the cost of its two cuts, which is the potential's less what the bare slabs gain in DFT. Band edges are those of the unstrained bulk crystals in HSE06, plus any spin–orbit shift from r²SCAN in VASP, lined up by the atoms' potentials in each slab's middle, and followed to the interface along any field there.", "check_against_measurements": {"summary": "The valence offsets were compared with published measurements on 103 pairs, whatever face was measured, and the conduction offsets on 40, many of them derived from measured gaps. They were 0.91 and 0.93 eV off (root mean square). Half of the valence offsets were within 0.38 eV, but 19 missed by over 1 eV, and the worst by 3.9 eV. Sorted afterwards, those with a face that is said to be made neutral by a partly filled plane, or with a warning of a field, did no better than predicting no change, and those with a gap of over 6 eV were about 1.2 eV off. The work and the dipole are unchecked. About a fifth of the library was added after this comparison: most of its magnets, ordered alloys and semimetals, every crystal of over 24 atoms, and those with Pr, Nd or a noble gas.", "properties": {"valence offset": {"bar": "missed, with a mean error in a change of 0.92 eV, against a bar of 0.35 and 1.76 for predicting no change", "least_change_taken_as_resolved": "0.95 eV"}, "conduction offset": {"bar": "missed, with a mean error in a change of 0.70 eV, against a bar of 0.35 and 1.42 for predicting no change", "least_change_taken_as_resolved": "0.95 eV"}}}, "known_limit": "Our DFT code often warns that a k-mesh, which is shifted off Γ, lacks the crystal's symmetry. For 107 bulk crystals with that warning, the HSE06 gaps were within 0.1 eV of VASP's. Its effect on the slabs is untested.", "warnings": ["Nothing tests how far the two crystals would react in time, or whether this interface could be grown. Other faces, endings or oxygen contents can give very different values."], "caution": "Some of these results are doubtful; see the notes after them.", "substrate": {"formula": "RhF3", "space_group": "R-3c", "lattice_lengths_A": [4.837, 4.837, 13.542], "face": "(01-12)", "cells_in_the_ending": 1, "outer_planes_before_relaxing": "F, F₂ at 1.2 Å, Rh₂ at 1.8 Å, F₂ at 2.4 Å (the cut goes through a plane of F₂, and leaves it partly filled, with F)", "on_the_relaxed_bare_face": "each element's outermost atom lies at a depth of 0.0 Å for F and 1.7 Å for Rh", "hse06_gap_eV": 3.2, "r2scan_rvv10_gap_without_spin_orbit_coupling_eV": 1.43, "spin_orbit_coupling_included": true, "bare_ionisation_energy_eV": 9.55, "bare_electron_affinity_eV": 6.35}, "film": {"formula": "Si2N2O", "space_group": "Cmc2_1", "lattice_lengths_A": [8.874, 5.489, 4.849], "face": "(110)", "cells_in_the_ending": 1, "outer_planes_before_relaxing": "SiN, O at 0.6 Å, N at 1.2 Å, Si₂ at 1.6 Å", "on_the_relaxed_bare_face": "each element's outermost atom lies at a depth of 0.0 Å for N, 0.4 Å for Si and 0.5 Å for O", "note": "The lattice lengths are the unstrained crystal's, and the bare levels the strained film's.", "hse06_gap_eV": 6.65, "r2scan_rvv10_gap_without_spin_orbit_coupling_eV": 5.54, "spin_orbit_coupling_included": false, "bare_ionisation_energy_eV": 7.89, "bare_electron_affinity_eV": 1.24}, "fit": "1 cell of Si₂N₂O(110) on 1 of RhF₃(01-12), with [001] along [2-1-10], in 25.7 Å² and 96 atoms; the film is strained by +1.7% and −0.2% in the plane and −0.8% along its normal", "values": {"valence_offset_eV": 0.36, "conduction_offset_eV": 3.8, "work_of_separation_J_per_m2": 2.1, "shortest_distance_across_A": 1.75, "interface_dipole_eV": -1.3, "alignment": "staggered (type II), with the lower conduction edge in RhF₃ and the higher valence edge in Si₂N₂O"}, "standard_errors": {}, "definitions": {"valence_offset_eV": "The film's valence edge less the substrate's.", "conduction_offset_eV": "The film's conduction edge less the substrate's.", "work_of_separation_J_per_m2": "The energy to part the interface into two relaxed slabs, with the film still strained.", "shortest_distance_across_A": "The shortest distance between an atom of the substrate and one of the film.", "interface_dipole_eV": "How far joining raises the film's levels against the substrate's, from where a common vacuum level puts them."}, "search": ["the learned potential PET-MAD, with D3's dispersion, relaxed 32 placings, and has a work of separation of 2.15 J/m² for this one", "RhF₃ ends, before relaxing and in one cell of its face, in F, F₂ at 1.2 Å, Rh₂ at 1.8 Å, F₂ at 2.4 Å (the cut goes through a plane of F₂, and leaves it partly filled, with F)", "Si₂N₂O ends, before relaxing and in one cell of its face, in SiN, O at 0.6 Å, N at 1.2 Å, Si₂ at 1.6 Å"], "other_endings": [], "bonding": "shortest distance across 1.75 Å (Si–F, the film's atom first); contacts within 1.17 times their covalent radii and 0.7 Å of both atoms' shortest: Si–F 3.9 per nm² at 1.75 Å, N–Rh 3.9 per nm² at 2.07 Å", "structure": {"cell_A": [[4.837, 0.0, 0.0], [0.0, 5.308, 0.0], [0.0, 0.0, 56.0]], "symbols": "F F F Rh Rh F F F F F F Rh Rh F F F F F F Rh Rh F F F F F F Rh Rh F F F F F F Rh Rh F F F F F F Rh Rh F F F F F F Rh Rh F F F N Si O N Si Si N O Si N N Si O N Si Si N O Si N N Si O N Si Si N O Si N N Si O N Si Si N O Si N", "substrate_atoms": 56, "positions_from_the_learned_potential_A": [[3.96, 2.93, 6.9], [1.49, 3.68, 7.94], [0.72, 1.02, 7.93], [4.74, 2.7, 8.59], [2.31, 0.04, 8.6], [3.14, 1.74, 9.21], [3.96, 4.41, 9.2], [1.56, 5.14, 10.4], [0.8, 2.49, 10.4], [4.04, 0.55, 11.56], [3.22, 3.2, 11.57], [2.42, 4.91, 12.17], [0.0, 2.25, 12.18], [0.79, 3.96, 12.79], [1.63, 1.3, 12.79], [4.0, 2.03, 13.96], [3.25, 4.68, 13.96], [1.63, 2.75, 15.13], [0.79, 0.09, 15.13], [0.0, 1.8, 15.74], [2.42, 4.45, 15.74], [3.21, 0.85, 16.36], [4.05, 3.51, 16.36], [1.58, 4.23, 17.52], [0.84, 1.58, 17.52], [4.05, 4.95, 18.69], [3.21, 2.3, 18.69], [2.42, 4.0, 19.3], [0.0, 1.35, 19.3], [0.79, 3.06, 19.92], [1.63, 0.4, 19.92], [4.0, 1.13, 21.08], [3.25, 3.78, 21.08], [1.63, 1.85, 22.25], [0.79, 4.5, 22.25], [0.0, 0.9, 22.87], [2.42, 3.55, 22.87], [3.21, 5.26, 23.48], [4.05, 2.61, 23.48], [1.58, 3.33, 24.65], [0.84, 0.68, 24.65], [4.05, 4.05, 25.81], [3.21, 1.4, 25.81], [2.42, 3.1, 26.43], [4.83, 0.45, 26.42], [0.8, 2.14, 27.05], [1.61, 4.8, 27.05], [4.0, 0.26, 28.19], [3.21, 2.88, 28.24], [1.71, 0.9, 29.39], [0.81, 3.48, 29.33], [0.12, 5.2, 29.91], [2.4, 2.62, 30.1], [3.31, 4.31, 30.6], [4.22, 1.74, 30.73], [1.05, 4.8, 31.52], [4.13, 3.37, 49.1], [2.63, 3.74, 48.66], [2.06, 5.23, 48.55], [1.69, 2.55, 47.95], [4.83, 2.79, 47.7], [2.44, 1.09, 47.43], [4.12, 1.28, 47.14], [4.65, 3.92, 46.49], [0.03, 0.16, 46.04], [1.7, 0.57, 45.97], [4.12, 0.34, 44.5], [2.45, 0.73, 44.43], [2.19, 2.25, 43.91], [1.7, 4.9, 43.35], [0.03, 5.14, 43.03], [2.45, 3.44, 42.82], [4.12, 3.67, 42.5], [4.61, 1.02, 41.94], [0.03, 2.54, 41.41], [1.7, 2.94, 41.34], [4.12, 2.7, 39.87], [2.45, 3.1, 39.8], [2.19, 4.62, 39.28], [1.7, 1.97, 38.72], [0.03, 2.2, 38.4], [2.45, 0.5, 38.19], [4.12, 0.74, 37.87], [4.61, 3.39, 37.31], [0.02, 4.91, 36.78], [1.69, 0.04, 36.7], [4.08, 5.02, 35.27], [2.44, 0.19, 35.14], [2.22, 1.72, 34.61], [1.67, 4.36, 34.08], [0.01, 4.63, 33.76], [2.42, 2.9, 33.47], [4.08, 3.22, 33.13], [4.37, 0.66, 32.96], [0.07, 2.0, 32.29], [1.69, 2.3, 32.03]], "relaxed_positions_A": [[3.96, 2.93, 6.9], [1.49, 3.68, 7.94], [0.72, 1.02, 7.93], [4.74, 2.7, 8.59], [2.31, 0.04, 8.6], [3.14, 1.74, 9.21], [3.96, 4.41, 9.2], [1.56, 5.14, 10.4], [0.8, 2.49, 10.4], [4.04, 0.55, 11.56], [3.22, 3.2, 11.57], [2.42, 4.91, 12.17], [0.0, 2.25, 12.18], [0.79, 3.96, 12.79], [1.63, 1.3, 12.79], [4.0, 2.03, 13.96], [3.25, 4.68, 13.96], [1.63, 2.75, 15.13], [0.79, 0.09, 15.13], [0.0, 1.8, 15.74], [2.42, 4.45, 15.74], [3.21, 0.85, 16.36], [4.05, 3.51, 16.36], [1.58, 4.23, 17.52], [0.84, 1.58, 17.52], [4.05, 4.95, 18.69], [3.21, 2.3, 18.69], [2.42, 4.0, 19.3], [0.0, 1.35, 19.3], [0.79, 3.06, 19.92], [1.63, 0.4, 19.92], [4.0, 1.13, 21.08], [3.25, 3.78, 21.08], [1.63, 1.85, 22.25], [0.79, 4.5, 22.25], [0.0, 0.9, 22.87], [2.42, 3.55, 22.87], [3.21, 5.26, 23.48], [4.05, 2.61, 23.48], [1.58, 3.33, 24.65], [0.84, 0.68, 24.65], [4.05, 4.05, 25.81], [3.21, 1.4, 25.81], [2.42, 3.1, 26.43], [4.83, 0.45, 26.41], [0.79, 2.15, 27.03], [1.61, 4.81, 27.04], [3.99, 0.28, 28.19], [3.23, 2.9, 28.24], [1.72, 0.91, 29.37], [0.83, 3.49, 29.29], [0.12, 5.19, 29.89], [2.4, 2.63, 30.1], [3.33, 4.31, 30.6], [4.23, 1.73, 30.71], [1.07, 4.74, 31.46], [4.12, 3.35, 49.11], [2.62, 3.72, 48.68], [2.05, 5.21, 48.56], [1.67, 2.53, 47.96], [4.82, 2.77, 47.71], [2.43, 1.07, 47.45], [4.11, 1.26, 47.15], [4.63, 3.9, 46.51], [0.01, 0.14, 46.05], [1.69, 0.55, 45.98], [4.1, 0.32, 44.51], [2.43, 0.71, 44.44], [2.18, 2.23, 43.92], [1.69, 4.89, 43.36], [0.01, 5.12, 43.04], [2.43, 3.42, 42.83], [4.11, 3.66, 42.51], [4.6, 1.01, 41.95], [0.01, 2.53, 41.43], [1.69, 2.92, 41.36], [4.1, 2.69, 39.89], [2.43, 3.08, 39.81], [2.18, 4.6, 39.29], [1.69, 1.95, 38.73], [0.01, 2.19, 38.41], [2.43, 0.48, 38.2], [4.11, 0.72, 37.88], [4.6, 3.38, 37.32], [0.01, 4.89, 36.8], [1.68, 0.01, 36.71], [4.08, 5.01, 35.27], [2.43, 0.16, 35.16], [2.2, 1.69, 34.6], [1.67, 4.33, 34.07], [0.0, 4.6, 33.78], [2.43, 2.88, 33.48], [4.09, 3.19, 33.13], [4.39, 0.6, 32.92], [0.09, 1.97, 32.3], [1.71, 2.26, 32.02]], "largest_force_eV_per_A": 0.045}, "notes_on_the_results": {"warnings": ["Alone, the slab of RhF₃ has states deep in its gap, as a face that isn't fully reconstructed does. Its bare levels, the dipole and the work may therefore be far from a real surface's, and so may the line-up where the crystals hardly bond."]}, "run_times": ["structure search with the learned potential PET-MAD and D3 (96 atoms): 224 s on 16 vCPUs (AMD EPYC).", "r²SCAN+rVV10 potentials and edges of a bulk crystal in our DFT code, 2 runs (8 to 10 atoms): 4 to 12 s each on 16 vCPUs (AMD EPYC).", "HSE06 band edges of a bulk crystal in our DFT code, 2 runs (8 to 10 atoms): 6 to 7 s each on 16 vCPUs (AMD EPYC).", "r²SCAN+rVV10 relaxation of a slab in our DFT code, 3 runs (40 to 96 atoms): 36 to 485 s each on 16 vCPUs (AMD EPYC).", "r²SCAN+rVV10 single point of a slab in our DFT code, 3 runs (40 to 96 atoms): 15 to 113 s each on 16 vCPUs (AMD EPYC)."]}